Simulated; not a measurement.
{"formula": "Y4Mg7Ge6", "space_group": "C2/m", "property": "plasma frequency and Fermi velocity", "method": {"name": "r²SCAN", "program": "The DFT code and BoltzTraP2 26.3.1", "known_error": "In our tests on 28 metals, its plasma frequencies missed the measured ones by 13% in the median and were mostly too high, most of all in the magnets Fe and FeSn, at 1.7 and 2.6 times the measured."}, "notes": ["BoltzTraP2 interpolated the bands from 1132 irreducible k-points. The sums over the Fermi surface are at 300 K, without spin–orbit coupling. The plasma frequency is Drude's, unscreened. All electrons are taken to have one mean free path λ, which isn't calculated. Correlations that make electrons heavier are left out.", "These are the figures of the magnetic order that is given, and can change much with that order."], "caution": "The crystal's structure or ground state is in some doubt; see the notes after the results.", "structure": {"cell": {"a": 16.334, "b": 4.337, "c": 12.309, "beta": 122.06}, "sites": [["Y", "4i", 0.1314, 0, 0.3395], ["Y", "4i", 0.2326, 0, 0.1126], ["Mg", "2a", 0, 0, 0], ["Mg", "4i", 0.19, 0, 0.6517], ["Mg", "4i", 0.4365, 0, 0.1014], ["Mg", "4i", 0.4585, 0, 0.3598], ["Ge", "4i", 0.112, 0, 0.8149], ["Ge", "4i", 0.3515, 0, 0.482], ["Ge", "4i", 0.3774, 0, 0.8443]], "relaxed_in": "r²SCAN", "starting_structure": "a guess, made by putting other elements into another crystal's structure, and relaxing or resizing it with learned potentials"}, "values": {"plasma_frequency_eV": 2.15, "rms_fermi_velocity_1e5_m_per_s": 3.52, "resistivity_times_mean_free_path_1e-16_ohm_m2": 41.7, "lowest_plasma_frequency_eV": 1.51, "highest_plasma_frequency_eV": 2.77, "resistivity_times_mean_free_path_along_best_axis_1e-16_ohm_m2": 27.4, "resistivity_times_mean_free_path_along_worst_axis_1e-16_ohm_m2": 73.7, "spin_polarisation_of_current_percent": 4}, "ground_state": {"method": "r²SCAN", "program": "dft", "energy_above_hull_meV_per_atom": 32, "magnetic_order": "ferromagnetic", "kind_of_order_is_decided_in_this_method": false}, "notes_on_the_results": {"notes": ["The plasma frequency is 2.77 eV along b, 1.99 at 3° from c and 1.51 at 3° from the normal to the bc plane, with a root mean square of 2.15.", "The resistivity times λ is 27.4 × 10⁻¹⁶ Ω m² along b, 45.7 at 8° from c and 73.7 at 8° from the normal to the bc plane, with a harmonic mean of 41.7.", "The mean plasma frequency is 1.55 eV for the majority spin and 1.49 eV for the minority spin, which add in squares. In these sums the two spins have 0.18 and 0.13 states per eV and atom, with root-mean-square velocities of 3.29 and 3.84 × 10⁵ m/s. With one relaxation time, the current's spin polarisation is 4%, in favour of the majority spin.", "The remaining notes are on the crystal's structure and ground state.", "The magnetic order is undecided, since the lowest states are too close to rank with confidence. DFT often gives a metal weak moments that the real one lacks, so this one's may not be real."]}, "run_times": {"this_property": ["r²SCAN single point with band energies, 8 runs (17 atoms, 240 k-points, spin-polarised): from 49 s (bands at 64 k-points) to 2.0 min (bands at 566 k-points) on 16 vCPUs (AMD EPYC), summing to 12 min.", "BoltzTraP2, band interpolation and Boltzmann transport, 4 runs (17 atoms): from 2 s (11 bands, 64 irreducible k-points) to 6 s (12 bands, 1,132 irreducible k-points) on 4 vCPUs (AMD EPYC), summing to 14 s.", "Together these used 3.1 vCPU-hours."]}}